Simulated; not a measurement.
{"series": "Reactions of Al(CH3CH(CH3)O)(CH3)2 in the gas: exchange at Al–CH3", "what_changes": "the other molecule", "about": "These values are gathered from the members' own records, and the series may have further members that aren't given here. A pair of members is compared in the methods that have both. The methods disagree on it if two put it in opposite orders, each by more than any stated margin, and it's otherwise too close to tell if one is within that margin. Signs are counted likewise. A percentage is null where the mean size is within the margin. Agreement between methods doesn't show that they're right.", "quantities": [{"quantity": "the reaction's enthalpy at 298 K, in kJ/mol", "methods_and_checks": ["Single points in def2-TZVPD in PySCF, on ωB97X-D3(BJ) structures (or in a few cases ωB97X-V's) that the learned potential OrbMol-v2 proposed, with harmonic thermal terms. Each is one reaction of free molecules in the gas, which was listed by rule, and the pair may react faster in another way. Against measurements on small molecules, ωB97M-V missed three of our five marks. Its reaction enthalpies are off by 7 kJ/mol on average (8%) in 27 cases with no transition metal, which passed, and by 20 (24%) in 14 with one, which missed. Its 16 rates of abstraction are off threefold on average, which passed. Its 12 other rates are off twentyfold, and their changes between like cases by 106%, which missed. The worst are its only two of transition metals: Ti(NMe2)4 with NH3 is ten million times too slow, for no known reason, and Fe(CO)4 with H2, which changes spin, 20,000 times too fast. Its 20 activation energies are off by 7 kJ/mol (42%), which missed. In that order CCSD(T), which lacks that Ti case, is off by 6%, 16%, elevenfold, eightfold and 21%. Four more cases have no calculated rate. Nearly all the rates are of silanes and germanes, and none is of Mo, W, Ru, Rh or Ir, nor of an exchange between centres, a silylation, an addition to an oxo or a transfer of O."], "members": [{"member": "Al(CH3CH(CH3)O)(CH3)2 + AlCl3 → Al(CH3CH(CH3)O)(CH3)Cl + Al(CH3)Cl2", "note": "Its own record has doubts.", "ωB97M-V": -29.8, "PW6B95-D3(BJ)": -31.0, "PBE0-D3(BJ)": -30.5, "r²SCAN-D4": -28.7}, {"member": "Al(CH3CH(CH3)O)(CH3)2 + AlH3 → AlH(CH3CH(CH3)O)(CH3) + AlH2(CH3)", "note": "Its own record has doubts.", "ωB97M-V": 0.3, "PW6B95-D3(BJ)": -0.5, "PBE0-D3(BJ)": -0.2, "r²SCAN-D4": -0.4}, {"member": "Al(CH3CH(CH3)O)(CH3)2 + BH3 → AlH(CH3CH(CH3)O)(CH3) + BH2CH3", "note": "Its own record has doubts.", "ωB97M-V": -11.4, "PW6B95-D3(BJ)": -13.3, "PBE0-D3(BJ)": -14.4, "r²SCAN-D4": -13.0}, {"member": "Al(CH3CH(CH3)O)(CH3)2 + CH3C(O)OH → Al(CH3CH(CH3)O)(CH3C(O)O)(CH3) + CH4", "note": "Its own record has doubts.", "ωB97M-V": -212.5, "PW6B95-D3(BJ)": -217.1, "PBE0-D3(BJ)": -206.4, "r²SCAN-D4": -217.9}, {"member": "Al(CH3CH(CH3)O)(CH3)2 + CH3CH2OH → Al(CH3CH(CH3)O)(CH3CH2O)(CH3) + CH4", "note": "Its own record has doubts.", "ωB97M-V": -140.1, "PW6B95-D3(BJ)": -143.6, "PBE0-D3(BJ)": -134.7, "r²SCAN-D4": -143.7}, {"member": "Al(CH3CH(CH3)O)(CH3)2 + CH3OH → Al(CH3CH(CH3)O)(CH3O)(CH3) + CH4", "note": "Its own record has doubts.", "ωB97M-V": -137.1, "PW6B95-D3(BJ)": -140.5, "PBE0-D3(BJ)": -131.8, "r²SCAN-D4": -141.4}, {"member": "Al(CH3CH(CH3)O)(CH3)2 + CH3SH → Al(CH3CH(CH3)O)(CH3S)(CH3) + CH4", "ωB97M-V": -103.5, "PW6B95-D3(BJ)": -110.1, "PBE0-D3(BJ)": -107.9, "r²SCAN-D4": -109.6}, {"member": "Al(CH3CH(CH3)O)(CH3)2 + GeH4 → AlH(CH3CH(CH3)O)(CH3) + GeH3CH3", "ωB97M-V": 17.8, "PW6B95-D3(BJ)": 17.0, "PBE0-D3(BJ)": 17.2, "r²SCAN-D4": 19.8}, {"member": "Al(CH3CH(CH3)O)(CH3)2 + HBr → Al(CH3CH(CH3)O)(CH3)Br + CH4", "ωB97M-V": -166.7, "PW6B95-D3(BJ)": -171.6, "PBE0-D3(BJ)": -168.1, "r²SCAN-D4": -171.1}, {"member": "Al(CH3CH(CH3)O)(CH3)2 + HCOOH → Al(CH3CH(CH3)O)(HCOO)(CH3) + CH4", "note": "Its own record has doubts.", "ωB97M-V": -203.4, "PW6B95-D3(BJ)": -206.9, "PBE0-D3(BJ)": -197.3, "r²SCAN-D4": -208.7}, {"member": "Al(CH3CH(CH3)O)(CH3)2 + HCl → Al(CH3CH(CH3)O)(CH3)Cl + CH4", "ωB97M-V": -167.1, "PW6B95-D3(BJ)": -172.2, "PBE0-D3(BJ)": -167.0, "r²SCAN-D4": -171.8}, {"member": "Al(CH3CH(CH3)O)(CH3)2 + HI → Al(CH3CH(CH3)O)(CH3)I + CH4", "ωB97M-V": -154.3, "PW6B95-D3(BJ)": -160.9, "PBE0-D3(BJ)": -159.1, "r²SCAN-D4": -159.1}, {"member": "Al(CH3CH(CH3)O)(CH3)2 + N2H4 → Al(CH3CH(CH3)O)(NH2NH)(CH3) + CH4", "ωB97M-V": -93.8, "PW6B95-D3(BJ)": -97.1, "PBE0-D3(BJ)": -90.2, "r²SCAN-D4": -100.9}, {"member": "Al(CH3CH(CH3)O)(CH3)2 + PH3 → Al(CH3CH(CH3)O)(CH3)(PH2) + CH4", "ωB97M-V": -44.2, "PW6B95-D3(BJ)": -51.7, "PBE0-D3(BJ)": -53.9, "r²SCAN-D4": -52.0}, {"member": "Al(CH3CH(CH3)O)(CH3)2 + Si2H6 → Al(CH3CH(CH3)O)(SiH3)(CH3) + SiH3CH3", "ωB97M-V": 2.7, "PW6B95-D3(BJ)": -0.8, "PBE0-D3(BJ)": -0.2, "r²SCAN-D4": 3.1}, {"member": "Al(CH3CH(CH3)O)(CH3)2 + Si2H6 → AlH(CH3CH(CH3)O)(CH3) + CH3SiH2SiH3", "ωB97M-V": 5.5, "PW6B95-D3(BJ)": 5.3, "PBE0-D3(BJ)": 4.6, "r²SCAN-D4": 6.7}, {"member": "Al(CH3CH(CH3)O)(CH3)2 + SiCl(CH3)3 → Al(CH3CH(CH3)O)(CH3)Cl + Si(CH3)4", "ωB97M-V": -53.0, "PW6B95-D3(BJ)": -54.3, "PBE0-D3(BJ)": -53.5, "r²SCAN-D4": -54.3}, {"member": "Al(CH3CH(CH3)O)(CH3)2 + SiH2Cl2 → Al(CH3CH(CH3)O)(CH3)Cl + SiH2ClCH3", "ωB97M-V": -79.9, "PW6B95-D3(BJ)": -81.1, "PBE0-D3(BJ)": -80.7, "r²SCAN-D4": -81.2}, {"member": "Al(CH3CH(CH3)O)(CH3)2 + SiH3N(CH3)2 → Al(CH3CH(CH3)O)(N(CH3)2)(CH3) + SiH3CH3", "ωB97M-V": -38.6, "PW6B95-D3(BJ)": -39.9, "PBE0-D3(BJ)": -39.9, "r²SCAN-D4": -42.5}, {"member": "Al(CH3CH(CH3)O)(CH3)2 + SiH4 → Al(CH3CH(CH3)O)(SiH3)(CH3) + CH4", "ωB97M-V": 4.3, "PW6B95-D3(BJ)": -8.5, "PBE0-D3(BJ)": -12.3, "r²SCAN-D4": -5.2}, {"member": "Al(CH3CH(CH3)O)(CH3)2 + Zn(C2H5)2 → Al(CH3CH(CH3)O)(C2H5)(CH3) + Zn(C2H5)(CH3)", "ωB97M-V": -2.5, "PW6B95-D3(BJ)": -2.0, "PBE0-D3(BJ)": -2.0, "r²SCAN-D4": -0.9}], "agreement": {"margin": 4.0, "all methods": {"on_each_member's_sign": {"agree": 17, "disagree": 1, "too_close_to_tell": 3}, "on_each_pair's_order": {"agree": 198, "disagree": 1, "too_close_to_tell": 11}}, "PW6B95-D3(BJ) against ωB97M-V": {"on_each_member's_sign": {"agree": 17, "disagree": 1, "too_close_to_tell": 3}, "on_each_pair's_order": {"agree": 199, "disagree": 1, "too_close_to_tell": 10}, "mean_difference": -3.5, "mean_absolute_difference_as_percent_of_the_mean_size": 4.5, "mean_absolute_difference_in_changes_between_members_as_percent_of_their_mean_size": 3.8}, "PBE0-D3(BJ) against ωB97M-V": {"on_each_member's_sign": {"agree": 17, "disagree": 1, "too_close_to_tell": 3}, "on_each_pair's_order": {"agree": 198, "disagree": 1, "too_close_to_tell": 11}, "mean_difference": -1.0, "mean_absolute_difference_as_percent_of_the_mean_size": 4.5, "mean_absolute_difference_in_changes_between_members_as_percent_of_their_mean_size": 6.3}, "r²SCAN-D4 against ωB97M-V": {"on_each_member's_sign": {"agree": 17, "disagree": 1, "too_close_to_tell": 3}, "on_each_pair's_order": {"agree": 199, "disagree": 1, "too_close_to_tell": 10}, "mean_difference": -3.12, "mean_absolute_difference_as_percent_of_the_mean_size": 4.7, "mean_absolute_difference_in_changes_between_members_as_percent_of_their_mean_size": 4.4}}}, {"quantity": "the enthalpy of the fastest path's highest saddle over the free reactants at 298 K, in kJ/mol", "methods_and_checks": ["Single points in def2-TZVPD in PySCF, on ωB97X-D3(BJ) structures (or in a few cases ωB97X-V's) that the learned potential OrbMol-v2 proposed, with harmonic thermal terms. Each is one reaction of free molecules in the gas, which was listed by rule, and the pair may react faster in another way. Against measurements on small molecules, ωB97M-V missed three of our five marks. Its reaction enthalpies are off by 7 kJ/mol on average (8%) in 27 cases with no transition metal, which passed, and by 20 (24%) in 14 with one, which missed. Its 16 rates of abstraction are off threefold on average, which passed. Its 12 other rates are off twentyfold, and their changes between like cases by 106%, which missed. The worst are its only two of transition metals: Ti(NMe2)4 with NH3 is ten million times too slow, for no known reason, and Fe(CO)4 with H2, which changes spin, 20,000 times too fast. Its 20 activation energies are off by 7 kJ/mol (42%), which missed. In that order CCSD(T), which lacks that Ti case, is off by 6%, 16%, elevenfold, eightfold and 21%. Four more cases have no calculated rate. Nearly all the rates are of silanes and germanes, and none is of Mo, W, Ru, Rh or Ir, nor of an exchange between centres, a silylation, an addition to an oxo or a transfer of O."], "members": [{"member": "Al(CH3CH(CH3)O)(CH3)2 + CH3C(O)OH → Al(CH3CH(CH3)O)(CH3C(O)O)(CH3) + CH4", "note": "Its own record has doubts.", "ωB97M-V": -74.1, "PW6B95-D3(BJ)": -73.1, "PBE0-D3(BJ)": -82.7, "r²SCAN-D4": -93.3}, {"member": "Al(CH3CH(CH3)O)(CH3)2 + CH3CH2OH → Al(CH3CH(CH3)O)(CH3CH2O)(CH3) + CH4", "note": "Its own record has doubts.", "ωB97M-V": -17.9, "PW6B95-D3(BJ)": -18.2, "PBE0-D3(BJ)": -25.5, "r²SCAN-D4": -35.5}, {"member": "Al(CH3CH(CH3)O)(CH3)2 + CH3OH → Al(CH3CH(CH3)O)(CH3O)(CH3) + CH4", "note": "Its own record has doubts.", "ωB97M-V": -14.9, "PW6B95-D3(BJ)": -13.6, "PBE0-D3(BJ)": -22.9, "r²SCAN-D4": -33.8}, {"member": "Al(CH3CH(CH3)O)(CH3)2 + CH3SH → Al(CH3CH(CH3)O)(CH3S)(CH3) + CH4", "ωB97M-V": 28.6, "PW6B95-D3(BJ)": 19.3, "PBE0-D3(BJ)": 5.3, "r²SCAN-D4": -1.0}, {"member": "Al(CH3CH(CH3)O)(CH3)2 + GeH4 → AlH(CH3CH(CH3)O)(CH3) + GeH3CH3", "ωB97M-V": 128.8, "PW6B95-D3(BJ)": 117.2, "PBE0-D3(BJ)": 113.4, "r²SCAN-D4": 114.4}, {"member": "Al(CH3CH(CH3)O)(CH3)2 + HBr → Al(CH3CH(CH3)O)(CH3)Br + CH4", "ωB97M-V": 8.7, "PW6B95-D3(BJ)": 2.3, "PBE0-D3(BJ)": -7.8, "r²SCAN-D4": -12.3}, {"member": "Al(CH3CH(CH3)O)(CH3)2 + HCOOH → Al(CH3CH(CH3)O)(HCOO)(CH3) + CH4", "note": "Its own record has doubts.", "ωB97M-V": -65.8, "PW6B95-D3(BJ)": -65.0, "PBE0-D3(BJ)": -74.4, "r²SCAN-D4": -84.8}, {"member": "Al(CH3CH(CH3)O)(CH3)2 + HCl → Al(CH3CH(CH3)O)(CH3)Cl + CH4", "ωB97M-V": 7.6, "PW6B95-D3(BJ)": 3.5, "PBE0-D3(BJ)": -6.7, "r²SCAN-D4": -12.2}, {"member": "Al(CH3CH(CH3)O)(CH3)2 + HI → Al(CH3CH(CH3)O)(CH3)I + CH4", "ωB97M-V": 17.4, "PW6B95-D3(BJ)": 7.0, "PBE0-D3(BJ)": -3.3, "r²SCAN-D4": -6.7}, {"member": "Al(CH3CH(CH3)O)(CH3)2 + N2H4 → Al(CH3CH(CH3)O)(NH2NH)(CH3) + CH4", "ωB97M-V": 22.4, "PW6B95-D3(BJ)": 21.1, "PBE0-D3(BJ)": 9.1, "r²SCAN-D4": -0.1}, {"member": "Al(CH3CH(CH3)O)(CH3)2 + PH3 → Al(CH3CH(CH3)O)(CH3)(PH2) + CH4", "ωB97M-V": 108.4, "PW6B95-D3(BJ)": 93.3, "PBE0-D3(BJ)": 77.9, "r²SCAN-D4": 72.4}, {"member": "Al(CH3CH(CH3)O)(CH3)2 + Si2H6 → Al(CH3CH(CH3)O)(SiH3)(CH3) + SiH3CH3", "ωB97M-V": 142.2, "PW6B95-D3(BJ)": 124.8, "PBE0-D3(BJ)": 121.0, "r²SCAN-D4": 123.0}, {"member": "Al(CH3CH(CH3)O)(CH3)2 + Si2H6 → AlH(CH3CH(CH3)O)(CH3) + CH3SiH2SiH3", "ωB97M-V": 98.0, "PW6B95-D3(BJ)": 85.7, "PBE0-D3(BJ)": 83.5, "r²SCAN-D4": 85.8}, {"member": "Al(CH3CH(CH3)O)(CH3)2 + SiCl(CH3)3 → Al(CH3CH(CH3)O)(CH3)Cl + Si(CH3)4", "ωB97M-V": 80.0, "PW6B95-D3(BJ)": 72.3, "PBE0-D3(BJ)": 78.7, "r²SCAN-D4": 78.7}, {"member": "Al(CH3CH(CH3)O)(CH3)2 + SiH2Cl2 → Al(CH3CH(CH3)O)(CH3)Cl + SiH2ClCH3", "ωB97M-V": 64.8, "PW6B95-D3(BJ)": 55.5, "PBE0-D3(BJ)": 55.4, "r²SCAN-D4": 58.4}, {"member": "Al(CH3CH(CH3)O)(CH3)2 + SiH3N(CH3)2 → Al(CH3CH(CH3)O)(N(CH3)2)(CH3) + SiH3CH3", "ωB97M-V": 8.8, "PW6B95-D3(BJ)": 5.5, "PBE0-D3(BJ)": 1.9, "r²SCAN-D4": 2.7}, {"member": "Al(CH3CH(CH3)O)(CH3)2 + SiH4 → Al(CH3CH(CH3)O)(SiH3)(CH3) + CH4", "ωB97M-V": 155.3, "PW6B95-D3(BJ)": 139.5, "PBE0-D3(BJ)": 122.5, "r²SCAN-D4": 120.4}], "agreement": {"margin": 4.0, "all methods": {"on_each_member's_sign": {"agree": 11, "disagree": 3, "too_close_to_tell": 3}, "on_each_pair's_order": {"agree": 124, "disagree": 3, "too_close_to_tell": 9}}, "PW6B95-D3(BJ) against ωB97M-V": {"on_each_member's_sign": {"agree": 15, "disagree": 0, "too_close_to_tell": 2}, "on_each_pair's_order": {"agree": 129, "disagree": 0, "too_close_to_tell": 7}, "mean_difference": -7.13, "mean_absolute_difference_as_percent_of_the_mean_size": 12.2, "mean_absolute_difference_in_changes_between_members_as_percent_of_their_mean_size": 9.1}, "PBE0-D3(BJ) against ωB97M-V": {"on_each_member's_sign": {"agree": 13, "disagree": 2, "too_close_to_tell": 2}, "on_each_pair's_order": {"agree": 125, "disagree": 2, "too_close_to_tell": 9}, "mean_difference": -14.9, "mean_absolute_difference_as_percent_of_the_mean_size": 24.2, "mean_absolute_difference_in_changes_between_members_as_percent_of_their_mean_size": 12.1}, "r²SCAN-D4 against ωB97M-V": {"on_each_member's_sign": {"agree": 11, "disagree": 3, "too_close_to_tell": 3}, "on_each_pair's_order": {"agree": 125, "disagree": 3, "too_close_to_tell": 8}, "mean_difference": -19.0, "mean_absolute_difference_as_percent_of_the_mean_size": 30.9, "mean_absolute_difference_in_changes_between_members_as_percent_of_their_mean_size": 13.2}}}]}